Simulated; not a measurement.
{"title": "Ordered monolayers of R–SH (R = 1H,1H,2H,2H-perfluorodecyl) on bare rutile GeO₂(110)", "method": "Plane-wave PAW DFT in VASP 6.6.1, at 0 K with no vibrations. rev-vdW-DF2 relaxed the structures, and r²SCAN+rVV10, optB88-vdW and BEEF-vdW are single points on those. The three vdW-DFs use VASP's recommended PAW datasets at 500 eV, and r²SCAN+rVV10 harder ones at 600 eV. The single points have real-space projectors, a dipole correction and on a metal a finer mesh of k-points than the relaxations. Smearing is Gaussian, of 0.15 eV on a metal and otherwise 0.03, and energies are extrapolated to none. At each density, rigid molecules with extended chains were packed from random starts, the learned potential PET-MAD-S with D3 relaxed and varied the best of those, and DFT relaxed the lowest few. The free molecule is the lowest of up to four conformers, with its chain extended. A second search on the potential began from the lowest arrangements of the heads and their protons that it had found with ethyl tails.", "known_errors": "This kind of calculation missed our marks against measured monolayers, each of which was compared at its measured density, or else at the one with the lowest energy per molecule. For 33 layers the change of work function was off by 0.5 to 0.6 eV (69 to 87%, by the functional), mostly too negative, which is about as poor as guessing one value. Only 8 of those were measured from a clean face, and there rev-vdW-DF2 was off by 0.4 eV (56%). The tilts of 22 were off by 23° (109%), mostly too large. The thicknesses of 13 were off by 18%, and the densities of 18 by 19%, both mostly too small. The energies are unchecked. A second, harder search of 55 random layers found a packing over 0.1 eV lower for 3 of them, by up to 0.3 eV (16%). It moved their changes of work function, which depend strongly on the packing, by about 0.14 eV (12%) on average, and by up to 1.6 eV. Finer k-points moved 16 layers' energies by at most 0.02 eV (0.3% on average). The layer is a perfect crystal with at most three molecules in its cell, on a flat face. So small a cell can space the heads unevenly, which overstates a layer's crowding. A real layer has disordered chains, domains and pinholes, and may rebuild the face, as thiolates do on Cu, Ag and Au by binding adatoms. The search started from the stated form of the head, with acidic protons free to move, so another form may be lower. No barrier to forming the layer, or to its falling apart, was calculated. The energies leave out the entropy that a gas loses on binding, and any solvent, so they don't by themselves say which density forms. ", "face": {"name": "bare rutile GeO₂(110)", "made": "The slab was cut from the bulk crystal, with 4 trilayers, of which the lowest 2 are held. Its back is bare and relaxed. It keeps the lattice constants of r²SCAN+rVV10, and was relaxed again in each layer's own cell.", "caveat": "Binding on this face changes with the number of layers. On the bare slab, split water is bound about 0.1 eV (7%) more weakly than with five or six."}, "molecule": {"formula": "C₁₀H₅F₁₇S", "smiles": "SCCC(F)(F)C(F)(F)C(F)(F)C(F)(F)C(F)(F)C(F)(F)C(F)(F)C(F)(F)F", "R": "1H,1H,2H,2H-perfluorodecyl"}, "equation": "R–SH → RS* + H*", "notation": "* marks what is on the face, and a negative energy is downhill from the clean face and the gas. The H* is on one of the face's anions. A tilt is from the face's normal, and the thickness runs from the clean face's highest atom to each molecule's highest, both other than H, and is averaged over the cell's molecules. The change of work function is that of the vacuum level over the face, against that under the slab. It leaves out band bending.", "layers": [{"molecules_per_nm²": 3.74, "area_per_molecule_Å²": 26.8, "molecules_in_the_cell": 2, "k_points": "2×3", "energy_of_the_equation_per_molecule_eV": {"rev-vdW-DF2": -1.85, "r²SCAN+rVV10": -2.19, "optB88-vdW": -2.37, "BEEF-vdW": -1.6}, "energy_per_area_in_rev-vdW-DF2_eV_per_nm²": -6.9, "change_of_work_function_eV": {"rev-vdW-DF2": -0.48, "r²SCAN+rVV10": -0.47, "optB88-vdW": -0.47, "BEEF-vdW": -0.4}, "tilt_of_each_tail_degrees": [11, 21], "thickness_Å": 13.7, "gauche_bonds_within_the_cell's_tails": 1, "each_molecule's_bonds_to_the_face_Å": ["S–Ge 2.35", "S–Ge 2.35"], "packings_relaxed_with_the_potential": 472, "DFT's_other_packings_above_it_eV_per_molecule": [0.07, 0.1]}, {"molecules_per_nm²": 2.8, "area_per_molecule_Å²": 35.7, "molecules_in_the_cell": 1, "k_points": "3×3", "energy_of_the_equation_per_molecule_eV": {"rev-vdW-DF2": -2.18, "r²SCAN+rVV10": -2.45, "optB88-vdW": -2.67, "BEEF-vdW": -2.03}, "energy_per_area_in_rev-vdW-DF2_eV_per_nm²": -6.1, "change_of_work_function_eV": {"rev-vdW-DF2": -0.75, "r²SCAN+rVV10": -0.75, "optB88-vdW": -0.74, "BEEF-vdW": -0.69}, "tilt_of_each_tail_degrees": [44], "thickness_Å": 11.6, "gauche_bonds_within_the_cell's_tails": 0, "each_molecule's_bonds_to_the_face_Å": ["S–Ge 2.30"], "packings_relaxed_with_the_potential": 216, "DFT's_other_packings_above_it_eV_per_molecule": [0.01, 0.02]}, {"molecules_per_nm²": 2.24, "area_per_molecule_Å²": 44.6, "molecules_in_the_cell": 2, "k_points": "2×2", "energy_of_the_equation_per_molecule_eV": {"rev-vdW-DF2": -2.16, "r²SCAN+rVV10": -2.47, "optB88-vdW": -2.62, "BEEF-vdW": -1.92}, "energy_per_area_in_rev-vdW-DF2_eV_per_nm²": -4.8, "change_of_work_function_eV": {"rev-vdW-DF2": -0.8, "r²SCAN+rVV10": -0.8, "optB88-vdW": -0.8, "BEEF-vdW": -0.75}, "tilt_of_each_tail_degrees": [54, 53], "thickness_Å": 9.9, "gauche_bonds_within_the_cell's_tails": 0, "each_molecule's_bonds_to_the_face_Å": ["S–Ge 2.32", "S–Ge 2.30"], "packings_relaxed_with_the_potential": 477, "DFT's_other_packings_above_it_eV_per_molecule": [0.02, 0.17]}], "between_the_densities": {"molecules_per_nm²_with_the_lowest_energy_per_molecule": {"rev-vdW-DF2": 2.8, "r²SCAN+rVV10": 2.24, "optB88-vdW": 2.8, "BEEF-vdW": 2.8}, "one_density_is_within_0.05_eV_of_the_lowest_in_every_method": true, "energy_of_each_added_molecule_eV": {"from 2.24 to 2.80 per nm²": {"rev-vdW-DF2": -2.2, "r²SCAN+rVV10": -2.4, "optB88-vdW": -2.9, "BEEF-vdW": -2.5}, "from 2.80 to 3.74 per nm²": {"rev-vdW-DF2": -0.9, "r²SCAN+rVV10": -1.4, "optB88-vdW": -1.5, "BEEF-vdW": -0.3}}, "note": "An added molecule's energy is a small difference between two layers, which magnifies their errors several times."}, "structure_of_one_layer": {"molecules_per_nm²": 3.74, "cell_Å": [[6.976, 5.041, 0.0], [-3.643, 5.041, 0.0], [0.0, 0.0, 48.0]], "atoms_Å": ["O 5.15 7.56 1.00 held", "Ge 6.97 5.04 2.46 held", "Ge -0.66 3.36 2.07 held", "O 0.48 1.78 2.16 held", "O -1.81 4.94 2.16 held", "O 5.15 7.56 3.44 held", "O 6.97 5.04 4.26 held", "Ge 5.15 7.56 5.28 held", "Ge 1.16 0.84 5.51 held", "O -1.38 4.35 5.39 held", "O 0.05 2.37 5.39 held", "O 6.97 5.04 6.68 held", "O 5.13 7.53 7.31", "Ge 6.98 5.03 8.64", "Ge -0.69 3.33 8.48", "O 0.45 1.81 8.58", "O -1.78 4.89 8.54", "O 5.16 7.58 9.82", "O 7.04 5.01 10.56", "Ge 5.19 7.54 11.87", "Ge 1.23 0.85 11.82", "O -1.30 4.33 11.83", "O 0.11 2.40 11.70", "O 6.99 5.03 13.04", "O 0.50 4.20 1.00 held", "Ge 2.32 1.68 2.46 held", "Ge 1.67 5.04 2.07 held", "O 2.81 3.46 2.16 held", "O 0.52 6.62 2.16 held", "O 0.50 4.20 3.44 held", "O 2.32 1.68 4.26 held", "Ge 0.50 4.20 5.28 held", "Ge 3.49 2.52 5.51 held", "O 0.95 6.03 5.39 held", "O 2.38 4.05 5.39 held", "O 2.32 1.68 6.68 held", "O 0.51 4.19 7.28", "Ge 2.33 1.67 8.61", "Ge 1.69 5.06 8.47", "O 2.79 3.50 8.59", "O 0.56 6.58 8.55", "O 0.49 4.21 9.67", "O 2.35 1.62 10.48", "Ge 0.52 4.19 11.45", "Ge 3.44 2.46 11.79", "O 0.93 5.96 11.76", "O 2.34 4.02 11.67", "O 2.33 1.69 13.00", "O 2.83 5.88 1.00 held", "Ge 4.65 3.36 2.46 held", "Ge 3.99 6.72 2.07 held", "O 5.13 5.14 2.16 held", "O 2.85 8.31 2.16 held", "O 2.83 5.88 3.44 held", "O 4.65 3.36 4.26 held", "Ge 2.83 5.88 5.28 held", "Ge 5.81 4.20 5.51 held", "O 3.28 7.71 5.39 held", "O 4.70 5.73 5.39 held", "O 4.65 3.36 6.68 held", "O 2.86 5.89 7.31", "Ge 4.65 3.35 8.64", "Ge 3.99 6.72 8.61", "O 5.11 5.17 8.63", "O 2.88 8.26 8.60", "O 2.81 5.88 9.81", "O 4.66 3.29 10.56", "Ge 2.82 5.85 11.85", "Ge 5.83 4.18 11.73", "O 3.29 7.69 11.85", "O 4.72 5.71 11.71", "O 4.66 3.34 13.01", "S 5.38 7.29 14.20", "C 6.62 8.56 14.68", "C 6.70 8.71 16.21", "C 7.28 7.51 16.93", "F 8.38 7.02 16.24", "F 6.36 6.48 16.99", "C 7.82 7.75 18.39", "F 8.81 8.70 18.30", "F 8.38 6.58 18.82", "C 6.76 8.21 19.44", "F 6.18 9.36 18.96", "F 5.80 7.24 19.53", "C 7.31 8.49 20.89", "F 8.27 9.45 20.81", "F 7.86 7.34 21.36", "C 6.21 8.97 21.91", "F 5.63 10.11 21.42", "F 5.26 8.00 22.01", "C 6.75 9.28 23.36", "F 7.31 8.15 23.87", "F 7.70 10.26 23.27", "C 5.65 9.77 24.36", "F 4.67 8.83 24.47", "F 5.10 10.93 23.90", "C 6.16 10.06 25.81", "F 7.14 11.00 25.81", "F 5.12 10.52 26.54", "F 6.64 8.94 26.40", "H 6.31 9.53 14.27", "H 7.61 8.28 14.28", "H 5.70 8.93 16.63", "H 7.34 9.58 16.42", "S 2.70 5.34 14.14", "C 2.29 6.82 15.13", "C 2.65 6.57 16.59", "C 2.29 7.80 17.43", "F 1.15 8.42 16.95", "F 3.31 8.73 17.36", "C 2.03 7.44 18.92", "F 3.06 6.64 19.34", "F 0.88 6.69 18.95", "C 1.90 8.64 19.90", "F 3.13 9.23 20.01", "F 1.02 9.54 19.37", "C 1.40 8.25 21.34", "F 2.23 7.28 21.82", "F 0.14 7.75 21.22", "C 1.37 9.44 22.36", "F 2.62 9.96 22.48", "F 0.53 10.40 21.87", "C 0.87 9.04 23.80", "F -0.37 8.47 23.69", "F 1.73 8.11 24.32", "C 0.77 10.23 24.81", "F -0.16 11.12 24.36", "F 1.98 10.86 24.90", "C 0.35 9.82 26.27", "F 1.29 9.03 26.84", "F 0.23 10.95 27.00", "F -0.83 9.17 26.27", "H 1.21 6.98 15.03", "H 2.83 7.69 14.74", "H 3.72 6.38 16.72", "H 2.11 5.70 16.99", "H 6.51 5.73 13.62", "H 4.23 3.97 13.68"]}, "run_times": ["rev-vdW-DF2 relaxation of a molecule in VASP, with the learned potential PET-MAD-S choosing the steps, 2 runs (33 atoms): 560 to 885 s each on 32 vCPUs (AMD EPYC).", "single points of a molecule in VASP, in rev-vdW-DF2, optB88-vdW, BEEF-vdW (33 atoms): 979 s on 32 vCPUs (AMD EPYC).", "single points of a molecule in VASP, in r²SCAN+rVV10 (33 atoms): 434 s on 32 vCPUs (AMD EPYC).", "search over packings with the learned potential PET-MAD-S and D3, 12 runs (90 to 186 atoms): 500 to 1,578 s each on 32 vCPUs (AMD EPYC, Intel Xeon).", "rev-vdW-DF2 relaxation in VASP, with the learned potential PET-MAD-S choosing the steps, 15 runs (72 to 186 atoms): 553 to 10,186 s each on 32 vCPUs (AMD EPYC, Intel Xeon).", "single points in VASP, in rev-vdW-DF2, optB88-vdW, BEEF-vdW, 5 runs (72 to 186 atoms): 917 to 4,822 s each on 32 vCPUs (AMD EPYC, Intel Xeon).", "single points in VASP, in r²SCAN+rVV10, 6 runs (48 to 186 atoms): 664 to 4,443 s each on 32 vCPUs (AMD EPYC, Intel Xeon).", "single points in VASP, in rev-vdW-DF2, with spin, 3 runs (81 to 186 atoms): 813 to 2,736 s each on 32 vCPUs (AMD EPYC, Intel Xeon).", "search over packings with the learned potential PET-MAD-S and D3, 6 runs (57 to 81 atoms): 210 to 562 s each on 16 vCPUs (AMD EPYC, Intel Xeon).", "rev-vdW-DF2 relaxation in VASP, with the learned potential PET-MAD-S choosing the steps, 2 runs (48 atoms): 926 to 1,303 s each on 16 vCPUs (AMD EPYC).", "single points in VASP, in rev-vdW-DF2, optB88-vdW, BEEF-vdW (48 atoms): 1,333 s on 16 vCPUs (AMD EPYC)."]}